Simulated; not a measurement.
{"material": "R-3m GeSb₂Te₄(0001) on P2/c YTaO₄(001)", "family": "junctions of semiconductors and insulators", "design": {"substrate": "YTaO4", "film": "GeSb2Te4", "fit": 1}, "method": "One abrupt interface between two stoichiometric slabs in vacuum, at 0 K, with the film strained to the substrate. Indices are on the axes of each space group's standard setting. Each crystal was relaxed beforehand in r²SCAN+rVV10 in VASP. The learned potential PET-MAD ranked its faces and endings, and with D3 chose the arrangement, and but for magnetic metals and some other magnets set the film's thinning and inner displacements and each slab's far face, which DFT holds as they are. r²SCAN+rVV10 in our DFT code (PAW, 480 eV, dipole correction) relaxed up to 6 Å on each side of the interface, and the same atoms of each slab alone, for up to three pairs of endings. The values are those of the pair with the highest work of separation less the cost of its two cuts, which is the potential's less what the bare slabs gain in DFT. Band edges are those of the unstrained bulk crystals in HSE06, plus any spin–orbit shift, lined up by the atoms' potentials in each slab's middle, and followed to the interface along any field there. The spin–orbit shifts of GeSb₂Te₄ are HSE06's own, on that build. They're how far the whole zone's edges move, against the mean potential, when the coupling is turned on. The spin–orbit shifts of YTaO₄ are from r²SCAN in VASP.", "check_against_measurements": {"summary": "The valence offsets were compared with published measurements on 103 pairs, whatever face was measured, and the conduction offsets on 40, many of them derived from measured gaps. They were 0.91 and 0.93 eV off (root mean square). Half of the valence offsets were within 0.38 eV, but 19 missed by over 1 eV, and the worst by 3.9 eV. Sorted afterwards, those with a face that is said to be made neutral by a partly filled plane, or with a warning of a field, did no better than predicting no change, and those with a gap of over 6 eV were about 1.2 eV off. The work and the dipole are unchecked. About a fifth of the library was added after this comparison: most of its magnets, ordered alloys and semimetals, every crystal of over 24 atoms, and those with Pr, Nd or a noble gas.", "properties": {"valence offset": {"bar": "missed, with a mean error in a change of 0.92 eV, against a bar of 0.35 and 1.76 for predicting no change", "least_change_taken_as_resolved": "0.95 eV"}, "conduction offset": {"bar": "missed, with a mean error in a change of 0.70 eV, against a bar of 0.35 and 1.42 for predicting no change", "least_change_taken_as_resolved": "0.95 eV"}}}, "known_limit": "Our DFT code often warns that a k-mesh, which is shifted off Γ, lacks the crystal's symmetry. For 107 bulk crystals with that warning, the HSE06 gaps were within 0.1 eV of VASP's. Its effect on the slabs is untested.", "warnings": ["GeSb₂Te₄ is a small ordered cell, which stands for a crystal whose mixed atoms are usually disordered. Its gap and band edges may differ from a random one's by a few tenths of an eV.", "Nothing tests how far the two crystals would react in time, or whether this interface could be grown. Other faces, endings or oxygen contents can give very different values."], "caution": "Some of these results are doubtful; see the notes after them.", "substrate": {"formula": "YTaO4", "space_group": "P2/c", "lattice_lengths_A": [5.108, 5.432, 5.293], "face": "(001)", "cells_in_the_ending": 1, "outer_planes_before_relaxing": "O, O at 0.5 Å, YTa at 1.3 Å, O at 2.1 Å (the cut goes through a plane of O₂, and leaves it partly filled, with O)", "on_the_relaxed_bare_face": "each element's outermost atom lies at a depth of 0.0 Å for O, 1.1 Å for Ta and 1.1 Å for Y", "hse06_gap_eV": 5.63, "r2scan_rvv10_gap_without_spin_orbit_coupling_eV": 4.56, "spin_orbit_coupling_included": true, "bare_ionisation_energy_eV": 8.63, "bare_electron_affinity_eV": 3.0}, "film": {"formula": "GeSb2Te4", "space_group": "R-3m", "lattice_lengths_A": [4.26, 4.26, 41.25], "face": "(0001)", "cells_in_the_ending": 1, "outer_planes_before_relaxing": "Te, Sb at 1.7 Å", "on_the_relaxed_bare_face": "each element's outermost atom lies at a depth of 0.0 Å for Te, 1.7 Å for Sb and 5.3 Å for Ge", "note": "The lattice lengths are the unstrained crystal's, and the bare levels the strained film's.", "hse06_gap_eV": 0.12, "r2scan_rvv10_gap_without_spin_orbit_coupling_eV": 0.31, "spin_orbit_coupling_included": true, "bare_ionisation_energy_eV": 4.58, "bare_electron_affinity_eV": 4.46}, "fit": "7 cells of GeSb₂Te₄(0001) on 4 of YTaO₄(001), with [5-4-10] along [010], in 111.0 Å² and 266 atoms; the film is strained by +4.7% and −3.6% in the plane and −0.2% along its normal", "values": {"valence_offset_eV": 3.54, "conduction_offset_eV": -1.96, "work_of_separation_J_per_m2": 0.35, "shortest_distance_across_A": 3.1, "interface_dipole_eV": -0.5, "alignment": "straddling (type I), with the lower conduction edge in GeSb₂Te₄ and the higher valence edge in GeSb₂Te₄"}, "standard_errors": {}, "definitions": {"valence_offset_eV": "The film's valence edge less the substrate's.", "conduction_offset_eV": "The film's conduction edge less the substrate's.", "work_of_separation_J_per_m2": "The energy to part the interface into two relaxed slabs, with the film still strained.", "shortest_distance_across_A": "The shortest distance between an atom of the substrate and one of the film.", "interface_dipole_eV": "How far joining raises the film's levels against the substrate's, from where a common vacuum level puts them."}, "search": ["the learned potential PET-MAD, with D3's dispersion, relaxed 32 placings, and has a work of separation of 0.35 J/m² for this one", "YTaO₄ ends, before relaxing and in one cell of its face, in O, O at 0.5 Å, YTa at 1.3 Å, O at 2.1 Å (the cut goes through a plane of O₂, and leaves it partly filled, with O)", "GeSb₂Te₄ ends, before relaxing and in one cell of its face, in Te, Sb at 1.7 Å"], "other_endings": [], "bonding": "shortest distance across 3.10 Å (Te–O, the film's atom first); contacts within 1.17 times their covalent radii and 0.7 Å of both atoms' shortest: Te–Y 3.6 per nm² at 3.51–3.79 Å", "structure": {"cell_A": [[0.0, 10.863, 0.0], [-10.216, -5.432, 0.0], [0.0, 0.0, 60.48]], "symbols": "O O Y Ta O O O O Y Ta O O O O Y Ta O O O O Y Ta O O O O Y Ta O O O O Y Ta O O O O Y Ta O O O O Y Ta O O O O Y Ta O O O O Y Ta O O O O Y Ta O O O O Y Ta O O O O Y Ta O O O O Y Ta O O O O Y Ta O O O O Y Ta O O O O Y Ta O O O O Y Ta O O O O Y Ta O O O O Y Ta O O O O Y Ta O O O O Y Ta O O O O Y Ta O O O O Y Ta O O O O Y Ta O O O O Y Ta O O O O Y Ta O O O O Y Ta O O Te Sb Te Ge Te Sb Te Te Sb Te Ge Te Sb Te Te Sb Te Ge Te Sb Te Te Sb Te Ge Te Sb Te Te Sb Te Ge Te Sb Te Te Sb Te Ge Te Sb Te Te Sb Te Ge Te Sb Te Te Sb Te Ge Te Sb Te Te Sb Te Ge Te Sb Te Te Sb Te Ge Te Sb Te Te Sb Te Ge Te Sb Te Te Sb Te Ge Te Sb Te Te Sb Te Ge Te Sb Te Te Sb Te Ge Te Sb Te", "substrate_atoms": 168, "positions_from_the_learned_potential_A": [[-4.91, 2.72, 7.86], [-1.8, 0.32, 8.03], [-3.28, 4.14, 8.95], [-0.7, 1.51, 8.9], [-4.49, 0.37, 9.66], [-2.02, 2.47, 10.0], [-4.66, 2.99, 10.47], [-2.07, 5.03, 10.72], [-3.46, 1.29, 11.55], [-0.89, 3.82, 11.56], [-4.86, 5.04, 12.36], [-2.24, 3.03, 12.77], [-4.97, 2.42, 12.98], [-2.38, 0.44, 13.4], [-3.75, 4.16, 14.19], [-1.2, 1.66, 14.19], [-0.02, 0.44, 14.98], [-2.53, 2.38, 15.47], [-0.17, 3.05, 15.55], [-2.68, 4.99, 16.03], [-4.06, 1.27, 16.82], [-1.5, 3.77, 16.82], [-0.32, 4.99, 17.61], [-2.83, 3.05, 18.1], [-0.47, 2.38, 18.18], [-2.98, 0.44, 18.66], [-4.36, 4.16, 19.45], [-1.8, 1.66, 19.45], [-0.62, 0.44, 20.24], [-3.13, 2.42, 20.67], [-0.76, 3.04, 20.89], [-3.26, 5.04, 21.29], [-4.64, 1.29, 22.08], [-2.11, 3.82, 22.09], [-0.95, 5.04, 22.94], [-3.43, 2.98, 23.2], [-0.97, 2.47, 23.65], [-3.62, 0.36, 23.98], [-4.85, 4.13, 24.72], [-2.3, 1.5, 24.71], [-1.21, 0.31, 25.61], [-3.17, 2.69, 25.8], [-4.91, 8.15, 7.86], [-1.8, 5.75, 8.03], [-3.28, -1.29, 8.95], [-0.7, 6.94, 8.9], [-4.49, 5.81, 9.66], [-2.02, 7.9, 10.0], [-4.66, -2.44, 10.47], [-2.07, -0.4, 10.72], [-3.46, 6.72, 11.55], [-0.89, 9.25, 11.56], [-4.86, -0.39, 12.36], [-2.24, 8.46, 12.77], [-4.97, 7.85, 12.98], [-2.38, 5.88, 13.4], [-3.75, -1.27, 14.19], [-1.2, 7.09, 14.19], [-0.02, 5.88, 14.98], [-2.53, 7.81, 15.47], [-0.17, 8.48, 15.55], [-2.68, -0.44, 16.03], [-4.06, 6.7, 16.82], [-1.5, 9.21, 16.82], [-0.32, 10.42, 17.61], [-2.83, 8.48, 18.1], [-0.47, 7.81, 18.18], [-2.98, 5.88, 18.66], [-4.36, -1.27, 19.45], [-1.8, 7.09, 19.45], [-0.62, 5.88, 20.24], [-3.13, 7.85, 20.67], [-0.75, 8.47, 20.88], [-3.25, -0.39, 21.29], [-4.65, 6.72, 22.09], [-2.1, 9.25, 22.08], [-0.94, -0.4, 22.94], [-3.42, 8.39, 23.19], [-0.96, 7.91, 23.64], [-3.63, 5.79, 23.99], [-4.81, -1.3, 24.72], [-2.3, 6.93, 24.68], [-1.19, 5.77, 25.6], [-3.18, 8.13, 25.77], [-10.01, -2.71, 7.86], [-6.91, 5.75, 8.03], [-8.39, -1.29, 8.95], [-5.81, 6.94, 8.9], [-9.6, -5.06, 9.66], [-7.12, -2.96, 10.0], [-9.77, -2.44, 10.47], [-7.18, -0.4, 10.72], [-8.57, -4.14, 11.55], [-6.0, -1.61, 11.56], [-9.97, -0.39, 12.36], [-7.35, -2.4, 12.77], [-10.08, -3.01, 12.98], [-7.49, 5.88, 13.4], [-8.86, -1.27, 14.19], [-6.31, 7.09, 14.19], [-5.13, 5.88, 14.98], [-7.64, -3.05, 15.47], [-5.28, -2.38, 15.55], [-7.79, -0.44, 16.03], [-9.16, -4.16, 16.82], [-6.61, -1.66, 16.82], [-5.43, -0.44, 17.61], [-7.94, -2.38, 18.1], [-5.58, 7.81, 18.18], [-8.09, 5.88, 18.66], [-9.46, -1.27, 19.45], [-6.91, 7.09, 19.45], [-5.73, 5.88, 20.24], [-8.24, -3.01, 20.67], [-5.86, -2.4, 20.89], [-8.36, -0.39, 21.29], [-9.76, -4.14, 22.08], [-7.21, -1.61, 22.09], [-6.06, -0.39, 22.94], [-8.54, -2.46, 23.2], [-6.08, -2.95, 23.65], [-8.74, 5.8, 23.98], [-9.95, -1.3, 24.72], [-7.43, -3.91, 24.7], [-6.34, 5.76, 25.6], [-8.33, -2.73, 25.79], [-10.01, 2.72, 7.86], [-6.91, 0.32, 8.03], [-8.39, 4.14, 8.95], [-5.81, 1.51, 8.9], [-9.6, 0.37, 9.66], [-7.12, 2.47, 10.0], [-9.77, 2.99, 10.47], [-7.18, 5.03, 10.72], [-8.57, 1.29, 11.55], [-6.0, 3.82, 11.56], [-9.97, 5.04, 12.36], [-7.35, 3.03, 12.77], [-10.08, 2.42, 12.98], [-7.49, 0.44, 13.4], [-8.86, 4.16, 14.19], [-6.31, 1.66, 14.19], [-5.13, 0.44, 14.98], [-7.64, 2.38, 15.47], [-5.28, 3.05, 15.55], [-7.79, 4.99, 16.03], [-9.16, 1.27, 16.82], [-6.61, 3.77, 16.82], [-5.43, 4.99, 17.61], [-7.94, 3.05, 18.1], [-5.58, 2.38, 18.18], [-8.09, 0.44, 18.66], [-9.46, 4.16, 19.45], [-6.91, 1.66, 19.45], [-5.73, 0.44, 20.24], [-8.24, 2.42, 20.67], [-5.86, 3.03, 20.88], [-8.36, 5.04, 21.29], [-9.75, 1.29, 22.09], [-7.22, 3.81, 22.08], [-6.05, 5.03, 22.93], [-8.53, 2.97, 23.2], [-6.06, 2.45, 23.63], [-8.73, 0.36, 24.0], [-9.93, 4.14, 24.72], [-7.37, 1.48, 24.7], [-6.28, 0.3, 25.62], [-8.21, 2.69, 25.79], [-5.92, 0.91, 52.62], [-8.33, 0.2, 50.94], [-7.79, 2.59, 48.93], [-5.8, 1.12, 47.29], [-8.21, 0.37, 45.6], [-6.25, -1.17, 43.6], [-5.75, 1.2, 41.91], [-8.27, 0.27, 38.95], [-7.77, 2.64, 37.26], [-5.8, 1.11, 35.25], [-8.23, 0.34, 33.57], [-6.24, -1.08, 31.96], [-5.67, 1.23, 29.88], [-8.19, 0.51, 28.26], [-8.84, -2.19, 52.62], [-1.03, 2.52, 50.94], [-0.49, 4.92, 48.93], [-8.72, -1.98, 47.29], [-0.91, 2.69, 45.6], [-9.17, -4.27, 43.6], [-8.66, -1.9, 41.91], [-0.97, 2.6, 38.95], [-0.48, 4.97, 37.26], [-8.72, -2.0, 35.25], [-0.93, 2.67, 33.57], [-9.19, -4.25, 31.93], [-8.57, -1.84, 29.91], [-0.72, 2.94, 28.2], [-4.46, 7.89, 52.62], [-6.87, 7.18, 50.94], [-6.33, -1.29, 48.93], [-4.34, 8.1, 47.29], [-6.75, -3.51, 45.6], [-4.79, 5.82, 43.6], [-4.29, 8.18, 41.91], [-6.81, -3.61, 38.95], [-6.32, -1.24, 37.26], [-4.34, 8.09, 35.25], [-6.77, -3.54, 33.57], [-4.78, 5.85, 31.9], [-4.21, 8.27, 29.98], [-6.52, -3.26, 28.32], [-1.54, 0.13, 52.62], [-3.95, -0.58, 50.94], [-3.41, 1.81, 48.93], [-1.42, 0.34, 47.29], [-3.83, -0.41, 45.6], [-1.87, 8.92, 43.6], [-1.37, 0.42, 41.91], [-3.89, -0.5, 38.95], [-3.4, 1.86, 37.26], [-1.42, 0.33, 35.25], [-3.85, -0.43, 33.57], [-1.82, 9.01, 31.96], [-1.25, 0.47, 29.85], [-3.75, -0.25, 28.2], [-7.38, 4.79, 52.62], [-9.79, 4.08, 50.94], [-9.25, -4.4, 48.93], [-7.26, 5.0, 47.29], [-9.67, 4.25, 45.6], [-7.71, 2.71, 43.6], [-7.2, 5.08, 41.91], [-9.73, 4.15, 38.95], [-9.23, -4.35, 37.26], [-7.26, 4.99, 35.25], [-9.69, 4.22, 33.57], [-7.69, 2.77, 31.93], [-7.07, 5.15, 29.89], [-9.57, 4.41, 28.21], [-3.0, 4.01, 52.62], [-5.41, 3.3, 50.94], [-4.87, 5.69, 48.93], [-2.88, 4.22, 47.29], [-5.29, 3.47, 45.6], [-3.33, 1.94, 43.6], [-2.83, 4.3, 41.91], [-5.35, 3.38, 38.95], [-4.86, 5.74, 37.26], [-2.88, 4.21, 35.25], [-5.31, 3.45, 33.57], [-3.36, 1.95, 31.94], [-2.7, 4.35, 29.92], [-5.18, 3.67, 28.21], [-0.09, 7.12, 52.62], [-2.49, 6.4, 50.94], [-1.95, 8.79, 48.93], [-10.18, 1.9, 47.29], [-2.37, 6.57, 45.6], [-0.41, 5.04, 43.6], [-10.12, 1.98, 41.91], [-2.43, 6.48, 38.95], [-1.94, 8.85, 37.26], [-10.18, 1.88, 35.25], [-2.39, 6.55, 33.57], [-0.41, 5.08, 31.92], [-10.05, 2.01, 29.97], [-2.29, 6.76, 28.39]], "relaxed_positions_A": [[-4.91, 2.72, 7.86], [-1.8, 0.32, 8.03], [-3.28, 4.14, 8.95], [-0.7, 1.51, 8.9], [-4.49, 0.37, 9.66], [-2.02, 2.47, 10.0], [-4.66, 2.99, 10.47], [-2.07, 5.03, 10.72], [-3.46, 1.29, 11.55], [-0.89, 3.82, 11.56], [-4.86, 5.04, 12.36], [-2.24, 3.03, 12.77], [-4.97, 2.42, 12.98], [-2.38, 0.44, 13.4], [-3.75, 4.16, 14.19], [-1.2, 1.66, 14.19], [-0.02, 0.44, 14.98], [-2.53, 2.38, 15.47], [-0.17, 3.05, 15.55], [-2.68, 4.99, 16.03], [-4.06, 1.27, 16.82], [-1.5, 3.77, 16.82], [-0.32, 4.99, 17.61], [-2.83, 3.05, 18.1], [-0.47, 2.38, 18.18], [-2.98, 0.44, 18.66], [-4.36, 4.16, 19.45], [-1.8, 1.66, 19.45], [-0.62, 0.44, 20.24], [-3.14, 2.41, 20.67], [-0.76, 3.04, 20.87], [-3.26, 5.03, 21.28], [-4.65, 1.29, 22.09], [-2.11, 3.81, 22.09], [-0.97, 5.05, 22.94], [-3.44, 2.97, 23.19], [-0.98, 2.48, 23.62], [-3.63, 0.36, 23.97], [-4.87, 4.14, 24.74], [-2.31, 1.51, 24.7], [-1.21, 0.33, 25.58], [-3.18, 2.71, 25.78], [-4.91, 8.15, 7.86], [-1.8, 5.75, 8.03], [-3.28, -1.29, 8.95], [-0.7, 6.94, 8.9], [-4.49, 5.81, 9.66], [-2.02, 7.9, 10.0], [-4.66, -2.44, 10.47], [-2.07, -0.4, 10.72], [-3.46, 6.72, 11.55], [-0.89, 9.25, 11.56], [-4.86, -0.39, 12.36], [-2.24, 8.46, 12.77], [-4.97, 7.85, 12.98], [-2.38, 5.88, 13.4], [-3.75, -1.27, 14.19], [-1.2, 7.09, 14.19], [-0.02, 5.88, 14.98], [-2.53, 7.81, 15.47], [-0.17, 8.48, 15.55], [-2.68, -0.44, 16.03], [-4.06, 6.7, 16.82], [-1.5, 9.21, 16.82], [-0.32, 10.42, 17.61], [-2.83, 8.48, 18.1], [-0.47, 7.81, 18.18], [-2.98, 5.88, 18.66], [-4.36, -1.27, 19.45], [-1.8, 7.09, 19.45], [-0.62, 5.88, 20.24], [-3.14, 7.84, 20.66], [-0.76, 8.47, 20.86], [-3.26, -0.4, 21.28], [-4.66, 6.72, 22.1], [-2.1, 9.24, 22.08], [-0.96, -0.39, 22.93], [-3.43, 8.39, 23.18], [-0.97, 7.91, 23.61], [-3.65, 5.79, 23.99], [-4.82, -1.28, 24.73], [-2.31, 6.94, 24.66], [-1.19, 5.79, 25.57], [-3.17, 8.15, 25.75], [-10.01, -2.71, 7.86], [-6.91, 5.75, 8.03], [-8.39, -1.29, 8.95], [-5.81, 6.94, 8.9], [-9.6, -5.06, 9.66], [-7.12, -2.96, 10.0], [-9.77, -2.44, 10.47], [-7.18, -0.4, 10.72], [-8.57, -4.14, 11.55], [-6.0, -1.61, 11.56], [-9.97, -0.39, 12.36], [-7.35, -2.4, 12.77], [-10.08, -3.01, 12.98], [-7.49, 5.88, 13.4], [-8.86, -1.27, 14.19], [-6.31, 7.09, 14.19], [-5.13, 5.88, 14.98], [-7.64, -3.05, 15.47], [-5.28, -2.38, 15.55], [-7.79, -0.44, 16.03], [-9.16, -4.16, 16.82], [-6.61, -1.66, 16.82], [-5.43, -0.44, 17.61], [-7.94, -2.38, 18.1], [-5.58, 7.81, 18.18], [-8.09, 5.88, 18.66], [-9.46, -1.27, 19.45], [-6.91, 7.09, 19.45], [-5.73, 5.88, 20.24], [-8.25, -3.02, 20.67], [-5.87, -2.39, 20.87], [-8.37, -0.4, 21.28], [-9.77, -4.14, 22.09], [-7.21, -1.62, 22.09], [-6.07, -0.38, 22.93], [-8.55, -2.47, 23.19], [-6.09, -2.94, 23.62], [-8.76, 5.79, 23.97], [-9.96, -1.29, 24.74], [-7.44, -3.9, 24.68], [-6.34, 5.79, 25.57], [-8.34, -2.72, 25.77], [-10.01, 2.72, 7.86], [-6.91, 0.32, 8.03], [-8.39, 4.14, 8.95], [-5.81, 1.51, 8.9], [-9.6, 0.37, 9.66], [-7.12, 2.47, 10.0], [-9.77, 2.99, 10.47], [-7.18, 5.03, 10.72], [-8.57, 1.29, 11.55], [-6.0, 3.82, 11.56], [-9.97, 5.04, 12.36], [-7.35, 3.03, 12.77], [-10.08, 2.42, 12.98], [-7.49, 0.44, 13.4], [-8.86, 4.16, 14.19], [-6.31, 1.66, 14.19], [-5.13, 0.44, 14.98], [-7.64, 2.38, 15.47], [-5.28, 3.05, 15.55], [-7.79, 4.99, 16.03], [-9.16, 1.27, 16.82], [-6.61, 3.77, 16.82], [-5.43, 4.99, 17.61], [-7.94, 3.05, 18.1], [-5.58, 2.38, 18.18], [-8.09, 0.44, 18.66], [-9.46, 4.16, 19.45], [-6.91, 1.66, 19.45], [-5.73, 0.44, 20.24], [-8.25, 2.41, 20.67], [-5.87, 3.04, 20.86], [-8.37, 5.03, 21.28], [-9.76, 1.28, 22.1], [-7.22, 3.81, 22.08], [-6.07, 5.04, 22.93], [-8.54, 2.96, 23.19], [-6.07, 2.47, 23.61], [-8.74, 0.35, 23.99], [-9.94, 4.15, 24.74], [-7.39, 1.49, 24.69], [-6.27, 0.32, 25.59], [-8.21, 2.71, 25.77], [-5.93, 0.92, 52.67], [-8.33, 0.21, 50.98], [-7.79, 2.6, 48.98], [-5.8, 1.13, 47.33], [-8.21, 0.38, 45.64], [-6.25, -1.16, 43.64], [-5.75, 1.21, 41.96], [-8.27, 0.29, 38.99], [-7.78, 2.65, 37.3], [-5.8, 1.12, 35.3], [-8.23, 0.36, 33.61], [-6.26, -1.09, 31.97], [-5.67, 1.24, 29.9], [-8.18, 0.52, 28.27], [-8.84, -2.18, 52.67], [-1.04, 2.54, 50.98], [-0.5, 4.93, 48.98], [-8.72, -1.97, 47.33], [-0.92, 2.71, 45.64], [-9.17, -4.26, 43.64], [-8.67, -1.89, 41.96], [-0.97, 2.61, 38.99], [-0.48, 4.98, 37.3], [-8.72, -1.98, 35.3], [-0.94, 2.69, 33.61], [-9.18, -4.24, 31.94], [-8.58, -1.83, 29.92], [-0.73, 2.94, 28.2], [-4.47, 7.91, 52.67], [-6.87, 7.19, 50.98], [-6.33, -1.28, 48.98], [-4.34, 8.12, 47.33], [-6.75, -3.5, 45.64], [-4.79, 5.83, 43.64], [-4.29, 8.2, 41.96], [-6.81, -3.59, 38.99], [-6.32, -1.23, 37.3], [-4.34, 8.1, 35.3], [-6.77, -3.52, 33.61], [-4.78, 5.86, 31.91], [-4.21, 8.27, 30.0], [-6.53, -3.25, 28.31], [-1.55, 0.15, 52.67], [-3.95, -0.57, 50.98], [-3.41, 1.82, 48.98], [-1.42, 0.36, 47.33], [-3.84, -0.4, 45.64], [-1.88, 8.93, 43.64], [-1.37, 0.44, 41.96], [-3.89, -0.49, 38.99], [-3.4, 1.87, 37.3], [-1.42, 0.34, 35.3], [-3.86, -0.42, 33.61], [-1.82, 9.02, 31.97], [-1.26, 0.49, 29.86], [-3.74, -0.24, 28.2], [-7.38, 4.8, 52.67], [-9.79, 4.09, 50.98], [-9.25, -4.38, 48.98], [-7.26, 5.01, 47.33], [-9.67, 4.26, 45.64], [-7.71, 2.72, 43.64], [-7.21, 5.09, 41.96], [-9.73, 4.17, 38.99], [-9.24, -4.33, 37.3], [-7.26, 5.0, 35.3], [-9.69, 4.24, 33.61], [-7.68, 2.77, 31.94], [-7.08, 5.16, 29.91], [-9.57, 4.43, 28.22], [-3.01, 4.03, 52.67], [-5.41, 3.31, 50.98], [-4.87, 5.7, 48.98], [-2.88, 4.24, 47.33], [-5.29, 3.48, 45.64], [-3.34, 1.95, 43.64], [-2.83, 4.32, 41.96], [-5.35, 3.39, 38.99], [-4.86, 5.75, 37.3], [-2.88, 4.22, 35.3], [-5.31, 3.46, 33.61], [-3.37, 1.96, 31.95], [-2.71, 4.36, 29.93], [-5.19, 3.67, 28.21], [-0.09, 7.13, 52.67], [-2.5, 6.42, 50.98], [-1.95, 8.81, 48.98], [-10.18, 1.91, 47.33], [-2.38, 6.59, 45.64], [-0.42, 5.05, 43.64], [-10.13, 1.99, 41.96], [-2.43, 6.49, 38.99], [-1.94, 8.86, 37.3], [-10.18, 1.89, 35.3], [-2.4, 6.56, 33.61], [-0.42, 5.09, 31.93], [-10.06, 2.02, 29.99], [-2.29, 6.77, 28.39]], "largest_force_eV_per_A": 0.073}, "notes_on_the_results": {"warnings": ["YTaO₄'s bare levels, and so the dipole, are those of its partly filled plane, and may be far from a real surface's. So may the line-up, where the crystals hardly bond.", "Spin–orbit coupling may close or invert GeSb₂Te₄'s gap, so its edges may be out by a few tenths of an eV.", "The comparison with measurements had no search of the whole zone, and took every spin–orbit shift from r²SCAN, so it doesn't test how the edges of GeSb₂Te₄ are found here."]}, "run_times": ["structure search with the learned potential PET-MAD and D3 (266 atoms): 499 s on 16 vCPUs (AMD EPYC).", "r²SCAN+rVV10 potentials and edges of a bulk crystal in our DFT code, 2 runs (7 to 12 atoms): 4 to 18 s each on 16 vCPUs (AMD EPYC, Intel Xeon).", "HSE06 band edges of a bulk crystal in our DFT code, 2 runs (7 to 12 atoms): 12 to 31 s each on 16 vCPUs (AMD EPYC).", "r²SCAN+rVV10 relaxation of a slab in our DFT code, 3 runs (98 to 266 atoms): 127 to 2,758 s each on 16 vCPUs (Intel Xeon).", "r²SCAN+rVV10 single point of a slab in our DFT code, 3 runs (98 to 266 atoms): 63 to 862 s each on 16 vCPUs (AMD EPYC, Intel Xeon).", "HSE06 band edges of YTaO₄, at listed points and over the zone, in our DFT code (12 atoms): 19 s on 16 vCPUs (Intel Xeon).", "HSE06 band edges of GeSb₂Te₄, at listed points and over the zone, in our DFT code (7 atoms): 35 s on 16 vCPUs (Intel Xeon).", "HSE06 band edges of GeSb₂Te₄ over the zone, without and with spin–orbit coupling, each started from r²SCAN, in our DFT code (7 atoms): 131 s on 16 vCPUs (Intel Xeon)."]}